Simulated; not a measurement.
{"material": "I4/mmm Ca₄As₂O(001) on F-43m GaP(110)", "family": "junctions of semiconductors and insulators", "design": {"substrate": "GaP", "film": "Ca4As2O", "fit": 1}, "method": "One abrupt interface between two stoichiometric slabs in vacuum, at 0 K, with the film strained to the substrate. Indices are on the axes of each space group's standard setting. Each crystal was relaxed beforehand in r²SCAN+rVV10 in VASP. The learned potential PET-MAD ranked its faces and endings, and with D3 chose the arrangement, and but for magnetic metals and some other magnets set the film's thinning and inner displacements and each slab's far face, which DFT holds as they are. r²SCAN+rVV10 in our DFT code (PAW, 480 eV, dipole correction) relaxed up to 6 Å on each side of the interface, and the same atoms of each slab alone, for up to three pairs of endings. The values are those of the pair with the highest work of separation less the cost of its two cuts, which is the potential's less what the bare slabs gain in DFT. Band edges are those of the unstrained bulk crystals in HSE06, plus any spin–orbit shift from r²SCAN in VASP, lined up by the atoms' potentials in each slab's middle, and followed to the interface along any field there.", "check_against_measurements": {"summary": "The valence offsets were compared with published measurements on 103 pairs, whatever face was measured, and the conduction offsets on 40, many of them derived from measured gaps. They were 0.91 and 0.93 eV off (root mean square). Half of the valence offsets were within 0.38 eV, but 19 missed by over 1 eV, and the worst by 3.9 eV. Sorted afterwards, those with a face that is said to be made neutral by a partly filled plane, or with a warning of a field, did no better than predicting no change, and those with a gap of over 6 eV were about 1.2 eV off. The work and the dipole are unchecked. About a fifth of the library was added after this comparison: most of its magnets, ordered alloys and semimetals, every crystal of over 24 atoms, and those with Pr, Nd or a noble gas.", "properties": {"valence offset": {"bar": "missed, with a mean error in a change of 0.92 eV, against a bar of 0.35 and 1.76 for predicting no change", "least_change_taken_as_resolved": "0.95 eV"}, "conduction offset": {"bar": "missed, with a mean error in a change of 0.70 eV, against a bar of 0.35 and 1.42 for predicting no change", "least_change_taken_as_resolved": "0.95 eV"}}}, "known_limit": "Our DFT code often warns that a k-mesh, which is shifted off Γ, lacks the crystal's symmetry. For 107 bulk crystals with that warning, the HSE06 gaps were within 0.1 eV of VASP's. Its effect on the slabs is untested.", "warnings": ["Nothing tests how far the two crystals would react in time, or whether this interface could be grown. Other faces, endings or oxygen contents can give very different values."], "caution": "Some of these results are doubtful; see the notes after them.", "substrate": {"formula": "GaP", "space_group": "F-43m", "lattice_lengths_A": [5.434, 5.434, 5.434], "face": "(110)", "cells_in_the_ending": 1, "outer_planes_before_relaxing": "GaP, GaP at 1.9 Å", "on_the_relaxed_bare_face": "each element's outermost atom lies at a depth of 0.0 Å for P and 0.6 Å for Ga", "hse06_gap_eV": 2.21, "r2scan_rvv10_gap_without_spin_orbit_coupling_eV": 1.79, "spin_orbit_coupling_included": true, "bare_ionisation_energy_eV": 5.75, "bare_electron_affinity_eV": 3.53}, "film": {"formula": "Ca4As2O", "space_group": "I4/mmm", "lattice_lengths_A": [4.53, 4.53, 15.358], "face": "(001)", "cells_in_the_ending": 1, "outer_planes_before_relaxing": "Ca, As at 0.5 Å, Ca₂O at 2.6 Å", "on_the_relaxed_bare_face": "each element's outermost atom lies at a depth of 0.0 Å for Ca, 0.4 Å for As and 2.4 Å for O", "note": "The lattice lengths are the unstrained crystal's, and the bare levels the strained film's.", "hse06_gap_eV": 1.86, "r2scan_rvv10_gap_without_spin_orbit_coupling_eV": 1.55, "spin_orbit_coupling_included": true, "bare_ionisation_energy_eV": 3.98, "bare_electron_affinity_eV": 2.12}, "fit": "6 cells of Ca₄As₂O(001) on 6 of GaP(110), with [010] along [1-1-1], in 125.3 Å² and 246 atoms; the film is strained by +3.9% and −2.1% in the plane and −0.2% along its normal", "values": {"valence_offset_eV": 0.19, "conduction_offset_eV": -0.17, "work_of_separation_J_per_m2": 0.66, "shortest_distance_across_A": 2.31, "interface_dipole_eV": -1.58, "alignment": "straddling (type I), with the lower conduction edge in Ca₄As₂O and the higher valence edge in Ca₄As₂O"}, "standard_errors": {}, "definitions": {"valence_offset_eV": "The film's valence edge less the substrate's.", "conduction_offset_eV": "The film's conduction edge less the substrate's.", "work_of_separation_J_per_m2": "The energy to part the interface into two relaxed slabs, with the film still strained.", "shortest_distance_across_A": "The shortest distance between an atom of the substrate and one of the film.", "interface_dipole_eV": "How far joining raises the film's levels against the substrate's, from where a common vacuum level puts them."}, "search": ["the learned potential PET-MAD, with D3's dispersion, relaxed 32 placings, and has a work of separation of 0.70 J/m² for this one", "GaP ends, before relaxing and in one cell of its face, in GaP, GaP at 1.9 Å", "Ca₄As₂O ends, before relaxing and in one cell of its face, in Ca, As at 0.5 Å, Ca₂O at 2.6 Å"], "other_endings": [], "bonding": "shortest distance across 2.31 Å (As–Ga, the film's atom first); contacts within 1.17 times their covalent radii and 0.7 Å of both atoms' shortest: As–Ga 3.2 per nm² at 2.31–2.65 Å, Ca–P 8.0 per nm² at 2.76–3.24 Å, Ca–Ga 3.2 per nm² at 3.21–3.44 Å", "structure": {"cell_A": [[7.685, 5.434, 0.0], [-7.685, 10.869, 0.0], [0.0, 0.0, 53.76]], "symbols": "Ga P Ga P Ga P Ga P Ga P Ga P Ga P Ga P Ga P Ga P Ga P Ga P Ga P Ga P Ga P Ga P Ga P Ga P Ga P Ga P Ga P Ga P Ga P Ga P Ga P Ga P Ga P Ga P Ga P Ga P Ga P Ga P Ga P Ga P Ga P Ga P Ga P Ga P Ga P Ga P Ga P Ga P Ga P Ga P Ga P Ga P Ga P Ga P Ga P Ga P Ga P Ga P Ga P Ga P Ga P Ga P Ga P Ga P Ga P Ga P Ca As Ca Ca O As Ca Ca As Ca Ca O As Ca Ca As Ca Ca O As Ca Ca As Ca Ca O As Ca Ca As Ca Ca O As Ca Ca As Ca Ca O As Ca Ca As Ca Ca O As Ca Ca As Ca Ca O As Ca Ca As Ca Ca O As Ca Ca As Ca Ca O As Ca Ca As Ca Ca O As Ca Ca As Ca Ca O As Ca Ca As Ca Ca O As Ca Ca As Ca Ca O As Ca Ca As Ca Ca O As Ca Ca As Ca Ca O As Ca Ca As Ca Ca O As Ca Ca As Ca Ca O As Ca", "substrate_atoms": 120, "positions_from_the_learned_potential_A": [[-1.93, 7.77, 7.35], [-3.85, 6.64, 6.75], [-3.84, 5.44, 8.8], [-1.92, 9.51, 8.88], [-1.92, 8.14, 10.81], [-3.84, 6.77, 10.77], [-3.84, 5.43, 12.71], [-1.92, 9.51, 12.71], [-1.92, 8.15, 14.63], [-3.84, 6.79, 14.63], [-3.84, 5.43, 16.55], [-1.92, 9.51, 16.55], [-1.92, 8.15, 18.47], [-3.84, 6.79, 18.47], [3.82, 10.84, 20.35], [-1.92, 9.5, 20.39], [-1.88, 8.16, 22.32], [-3.84, 6.83, 22.24], [3.83, 10.46, 23.62], [-1.79, 9.35, 24.31], [-1.93, 13.21, 7.35], [-3.85, 12.07, 6.75], [-3.84, 10.87, 8.8], [5.76, 4.08, 8.88], [-1.92, 13.57, 10.81], [-3.84, 12.2, 10.77], [-3.84, 10.87, 12.71], [-1.92, 14.94, 12.71], [-1.92, 13.59, 14.63], [-3.84, 12.23, 14.63], [-3.84, 10.87, 16.55], [-1.92, 14.94, 16.55], [-1.92, 13.59, 18.47], [-3.84, 12.23, 18.47], [-3.81, 10.93, 20.48], [5.79, 4.13, 20.33], [-1.92, 13.68, 22.23], [-3.78, 12.24, 22.45], [-3.86, 9.19, 25.22], [-1.77, 15.04, 24.22], [1.92, 2.34, 7.35], [-0.01, 1.2, 6.75], [-0.0, 0.0, 8.8], [1.92, 4.08, 8.88], [1.92, 2.7, 10.81], [-0.0, 1.34, 10.77], [0.0, 0.0, 12.71], [1.92, 4.08, 12.71], [1.92, 2.72, 14.63], [0.0, 1.36, 14.63], [0.0, 0.0, 16.55], [1.92, 4.08, 16.55], [1.92, 2.72, 18.47], [0.0, 1.36, 18.47], [-7.65, 10.87, 20.4], [1.9, 4.09, 20.36], [2.01, 2.69, 22.21], [0.06, 1.39, 22.33], [-7.38, 11.07, 24.35], [1.96, 3.95, 24.23], [1.92, 7.77, 7.35], [-0.01, 6.64, 6.75], [-0.0, 5.44, 8.8], [1.92, 9.51, 8.88], [1.92, 8.14, 10.81], [-0.0, 6.77, 10.77], [0.0, 5.43, 12.71], [1.92, 9.51, 12.71], [1.92, 8.15, 14.63], [0.0, 6.79, 14.63], [0.0, 5.43, 16.55], [1.92, 9.51, 16.55], [1.92, 8.15, 18.47], [-0.0, 6.79, 18.47], [-0.01, 5.45, 20.45], [1.88, 9.48, 20.41], [1.82, 8.11, 22.34], [-0.06, 6.67, 22.52], [-0.23, 5.05, 24.47], [1.84, 9.51, 24.26], [1.92, 13.21, 7.35], [-0.01, 12.07, 6.75], [-0.0, 10.87, 8.8], [-5.77, 9.51, 8.88], [1.92, 13.57, 10.81], [-0.0, 12.2, 10.77], [0.0, 10.87, 12.71], [-5.76, 9.51, 12.71], [1.92, 13.59, 14.63], [0.0, 12.23, 14.63], [0.0, 10.87, 16.55], [-5.76, 9.51, 16.55], [1.92, 13.59, 18.47], [0.0, 12.23, 18.47], [-0.03, 10.87, 20.43], [-5.73, 9.53, 20.38], [1.86, 13.57, 22.25], [-0.06, 12.24, 22.37], [-0.03, 10.96, 24.39], [-5.91, 9.26, 24.25], [5.76, 7.77, 7.35], [3.84, 6.64, 6.75], [3.84, 5.44, 8.8], [-1.92, 4.08, 8.88], [5.77, 8.14, 10.81], [3.84, 6.77, 10.77], [3.84, 5.43, 12.71], [-1.92, 4.08, 12.71], [-1.92, 2.72, 14.63], [3.84, 6.79, 14.63], [3.84, 5.43, 16.55], [-1.92, 4.08, 16.55], [-1.92, 2.72, 18.47], [3.84, 6.79, 18.47], [3.83, 5.4, 20.32], [-1.92, 4.08, 20.37], [5.77, 8.09, 22.22], [3.8, 6.82, 22.2], [3.88, 5.16, 23.77], [-2.11, 3.69, 24.28], [-0.69, 8.03, 47.01], [2.51, 7.57, 46.62], [1.23, 9.38, 44.52], [0.58, 6.21, 44.5], [-0.7, 8.02, 44.56], [2.51, 7.57, 42.42], [-0.69, 8.02, 41.89], [2.51, 7.57, 39.48], [-0.69, 8.02, 38.95], [0.59, 6.21, 36.85], [1.23, 9.38, 36.85], [2.51, 7.57, 36.85], [5.71, 7.12, 34.76], [2.51, 7.57, 34.23], [-0.69, 8.02, 31.81], [2.51, 7.57, 31.28], [1.2, 9.4, 29.27], [0.64, 6.3, 29.3], [-0.67, 8.09, 29.46], [2.69, 7.58, 27.29], [5.51, 6.94, 26.47], [1.87, 4.41, 47.01], [5.07, 3.94, 46.62], [3.79, 5.76, 44.52], [3.14, 2.59, 44.5], [1.87, 4.4, 44.56], [5.07, 3.95, 42.42], [1.87, 4.4, 41.89], [5.07, 3.95, 39.48], [1.87, 4.4, 38.95], [3.15, 2.59, 36.85], [3.79, 5.76, 36.85], [5.07, 3.95, 36.85], [0.59, 14.36, 34.76], [5.07, 3.95, 34.23], [1.87, 4.4, 31.81], [5.07, 3.95, 31.28], [3.83, 5.75, 29.37], [3.17, 2.55, 29.25], [1.86, 4.39, 29.28], [4.93, 3.95, 27.37], [0.25, 14.19, 26.59], [-3.25, 11.65, 47.01], [-0.06, 11.19, 46.62], [-1.34, 13.0, 44.52], [-1.98, 9.83, 44.5], [-3.26, 11.65, 44.56], [-0.06, 11.19, 42.42], [-3.26, 11.65, 41.89], [-0.05, 11.19, 39.48], [-3.26, 11.65, 38.95], [-1.98, 9.84, 36.85], [-1.34, 13.01, 36.85], [-0.05, 11.19, 36.85], [3.15, 10.74, 34.76], [-0.05, 11.19, 34.23], [-3.26, 11.65, 31.81], [-0.05, 11.19, 31.28], [-1.4, 12.95, 29.24], [-2.02, 9.83, 28.97], [-3.29, 11.59, 29.48], [0.02, 11.22, 27.0], [3.11, 10.61, 26.74], [3.15, 10.75, 47.01], [-1.34, 4.85, 46.62], [-2.62, 6.66, 44.52], [4.43, 8.93, 44.5], [3.15, 10.74, 44.56], [-1.34, 4.85, 42.42], [3.15, 10.74, 41.89], [-1.33, 4.85, 39.48], [3.15, 10.74, 38.95], [4.43, 8.93, 36.85], [-2.62, 6.67, 36.85], [-1.33, 4.85, 36.85], [1.87, 4.4, 34.76], [-1.34, 4.85, 34.23], [3.15, 10.74, 31.81], [-1.33, 4.85, 31.28], [-2.52, 6.68, 29.2], [4.4, 8.88, 29.32], [3.19, 10.73, 29.15], [-0.91, 5.27, 26.99], [2.03, 4.69, 26.88], [5.71, 7.12, 47.01], [1.23, 1.23, 46.62], [-0.05, 3.04, 44.52], [6.99, 5.3, 44.5], [5.71, 7.12, 44.56], [1.23, 1.23, 42.42], [5.71, 7.12, 41.89], [1.23, 1.23, 39.48], [5.71, 7.12, 38.95], [6.99, 5.31, 36.85], [-0.05, 3.04, 36.85], [1.23, 1.23, 36.85], [-3.26, 11.65, 34.76], [1.23, 1.23, 34.23], [5.71, 7.12, 31.81], [1.23, 1.23, 31.28], [-0.07, 3.06, 29.11], [6.95, 5.28, 29.2], [5.74, 7.14, 29.31], [0.86, 1.06, 26.79], [-3.64, 12.92, 25.27], [0.59, 14.37, 47.01], [-3.9, 8.47, 46.62], [-5.18, 10.29, 44.52], [1.86, 12.55, 44.5], [0.59, 14.36, 44.56], [-3.9, 8.48, 42.42], [0.59, 14.36, 41.89], [-3.9, 8.48, 39.48], [0.59, 14.36, 38.95], [1.87, 12.55, 36.85], [-5.18, 10.29, 36.85], [-3.9, 8.48, 36.85], [-0.7, 8.02, 34.76], [-3.9, 8.48, 34.23], [0.59, 14.36, 31.81], [-3.9, 8.48, 31.28], [-5.21, 10.28, 29.13], [1.86, 12.56, 29.27], [0.53, 14.33, 29.25], [-4.02, 8.24, 27.32], [0.0, 8.07, 26.14]], "relaxed_positions_A": [[-1.93, 7.77, 7.35], [-3.85, 6.64, 6.75], [-3.84, 5.44, 8.8], [-1.92, 9.51, 8.88], [-1.92, 8.14, 10.81], [-3.84, 6.77, 10.77], [-3.84, 5.43, 12.71], [-1.92, 9.51, 12.71], [-1.92, 8.15, 14.63], [-3.84, 6.79, 14.63], [-3.84, 5.43, 16.55], [-1.92, 9.51, 16.55], [-1.92, 8.15, 18.47], [-3.84, 6.79, 18.47], [3.82, 10.83, 20.35], [-1.92, 9.5, 20.39], [-1.88, 8.16, 22.32], [-3.84, 6.83, 22.25], [3.84, 10.45, 23.62], [-1.77, 9.34, 24.31], [-1.93, 13.21, 7.35], [-3.85, 12.07, 6.75], [-3.84, 10.87, 8.8], [5.76, 4.08, 8.88], [-1.92, 13.57, 10.81], [-3.84, 12.2, 10.77], [-3.84, 10.87, 12.71], [-1.92, 14.94, 12.71], [-1.92, 13.59, 14.63], [-3.84, 12.23, 14.63], [-3.84, 10.87, 16.55], [-1.92, 14.94, 16.55], [-1.92, 13.59, 18.47], [-3.84, 12.23, 18.47], [-3.81, 10.93, 20.48], [5.78, 4.12, 20.33], [-1.92, 13.68, 22.24], [-3.78, 12.22, 22.46], [-3.86, 9.23, 25.23], [-1.77, 15.0, 24.22], [1.92, 2.34, 7.35], [-0.01, 1.2, 6.75], [-0.0, 0.0, 8.8], [1.92, 4.08, 8.88], [1.92, 2.7, 10.81], [-0.0, 1.34, 10.77], [0.0, 0.0, 12.71], [1.92, 4.08, 12.71], [1.92, 2.72, 14.63], [0.0, 1.36, 14.63], [0.0, 0.0, 16.55], [1.92, 4.08, 16.55], [1.92, 2.72, 18.47], [0.0, 1.36, 18.47], [-7.65, 10.87, 20.41], [1.9, 4.09, 20.36], [2.02, 2.69, 22.22], [0.07, 1.38, 22.34], [-7.39, 11.06, 24.37], [1.96, 3.95, 24.24], [1.92, 7.77, 7.35], [-0.01, 6.64, 6.75], [-0.0, 5.44, 8.8], [1.92, 9.51, 8.88], [1.92, 8.14, 10.81], [-0.0, 6.77, 10.77], [0.0, 5.43, 12.71], [1.92, 9.51, 12.71], [1.92, 8.15, 14.63], [0.0, 6.79, 14.63], [0.0, 5.43, 16.55], [1.92, 9.51, 16.55], [1.92, 8.15, 18.47], [0.0, 6.79, 18.47], [-0.0, 5.45, 20.45], [1.88, 9.48, 20.42], [1.83, 8.11, 22.36], [-0.05, 6.66, 22.52], [-0.21, 5.06, 24.46], [1.84, 9.52, 24.26], [1.92, 13.21, 7.35], [-0.01, 12.07, 6.75], [-0.0, 10.87, 8.8], [-5.77, 9.51, 8.88], [1.92, 13.57, 10.81], [-0.0, 12.2, 10.77], [0.0, 10.87, 12.71], [-5.76, 9.51, 12.71], [1.92, 13.59, 14.63], [0.0, 12.23, 14.63], [0.0, 10.87, 16.55], [-5.76, 9.51, 16.55], [1.92, 13.59, 18.47], [0.0, 12.23, 18.47], [-0.03, 10.87, 20.43], [-5.73, 9.52, 20.38], [1.85, 13.56, 22.26], [-0.06, 12.24, 22.36], [-0.04, 10.95, 24.4], [-5.92, 9.26, 24.26], [5.76, 7.77, 7.35], [3.84, 6.64, 6.75], [3.84, 5.44, 8.8], [-1.92, 4.08, 8.88], [5.77, 8.14, 10.81], [3.84, 6.77, 10.77], [3.84, 5.43, 12.71], [-1.92, 4.08, 12.71], [-1.92, 2.72, 14.63], [3.84, 6.79, 14.63], [3.84, 5.43, 16.55], [-1.92, 4.08, 16.55], [-1.92, 2.72, 18.47], [3.84, 6.79, 18.47], [3.83, 5.4, 20.33], [-1.92, 4.08, 20.37], [5.78, 8.08, 22.22], [3.8, 6.81, 22.21], [3.88, 5.15, 23.78], [-2.1, 3.69, 24.29], [-0.7, 8.03, 47.05], [2.5, 7.57, 46.66], [1.22, 9.38, 44.56], [0.58, 6.21, 44.54], [-0.7, 8.02, 44.6], [2.5, 7.57, 42.46], [-0.7, 8.03, 41.93], [2.5, 7.57, 39.52], [-0.7, 8.03, 38.99], [0.58, 6.21, 36.89], [1.22, 9.38, 36.89], [2.5, 7.57, 36.89], [5.71, 7.12, 34.8], [2.5, 7.57, 34.27], [-0.7, 8.03, 31.85], [2.51, 7.57, 31.32], [1.2, 9.4, 29.31], [0.65, 6.3, 29.33], [-0.67, 8.09, 29.49], [2.68, 7.57, 27.3], [5.52, 6.96, 26.49], [1.87, 4.41, 47.05], [5.06, 3.94, 46.66], [3.78, 5.76, 44.56], [3.14, 2.59, 44.54], [1.86, 4.4, 44.6], [5.07, 3.95, 42.46], [1.86, 4.4, 41.93], [5.07, 3.95, 39.52], [1.86, 4.4, 38.99], [3.15, 2.59, 36.89], [3.78, 5.76, 36.89], [5.07, 3.95, 36.89], [0.58, 14.37, 34.8], [5.07, 3.95, 34.27], [1.86, 4.4, 31.85], [5.07, 3.95, 31.32], [3.83, 5.75, 29.4], [3.19, 2.57, 29.29], [1.86, 4.39, 29.31], [4.93, 3.97, 27.39], [0.26, 14.2, 26.62], [-3.26, 11.65, 47.05], [-0.06, 11.19, 46.66], [-1.34, 13.01, 44.56], [-1.98, 9.84, 44.54], [-3.26, 11.65, 44.6], [-0.06, 11.2, 42.46], [-3.26, 11.65, 41.93], [-0.06, 11.2, 39.52], [-3.26, 11.65, 38.99], [-1.98, 9.84, 36.89], [-1.34, 13.01, 36.89], [-0.06, 11.2, 36.89], [3.14, 10.74, 34.8], [-0.06, 11.2, 34.27], [-3.26, 11.65, 31.85], [-0.06, 11.2, 31.32], [-1.41, 12.96, 29.27], [-2.02, 9.84, 29.03], [-3.29, 11.6, 29.52], [0.02, 11.22, 27.01], [3.1, 10.62, 26.75], [3.15, 10.75, 47.05], [-1.34, 4.85, 46.66], [-2.62, 6.67, 44.56], [4.42, 8.93, 44.54], [3.14, 10.74, 44.6], [-1.34, 4.86, 42.46], [3.14, 10.74, 41.93], [-1.34, 4.86, 39.52], [3.15, 10.74, 38.99], [4.43, 8.93, 36.89], [-2.62, 6.67, 36.89], [-1.34, 4.86, 36.89], [1.86, 4.4, 34.8], [-1.34, 4.86, 34.27], [3.14, 10.74, 31.85], [-1.34, 4.86, 31.32], [-2.52, 6.68, 29.23], [4.38, 8.88, 29.35], [3.18, 10.74, 29.17], [-0.92, 5.28, 26.99], [2.03, 4.67, 26.9], [5.71, 7.12, 47.05], [1.22, 1.23, 46.66], [-0.06, 3.04, 44.56], [6.98, 5.31, 44.54], [5.71, 7.12, 44.6], [1.22, 1.23, 42.46], [5.71, 7.12, 41.93], [1.22, 1.23, 39.52], [5.71, 7.12, 38.99], [6.99, 5.31, 36.89], [-0.06, 3.04, 36.89], [1.22, 1.23, 36.89], [-3.26, 11.65, 34.8], [1.22, 1.23, 34.27], [5.71, 7.12, 31.85], [1.22, 1.23, 31.32], [-0.07, 3.06, 29.16], [6.94, 5.28, 29.23], [5.74, 7.15, 29.34], [0.86, 1.06, 26.8], [-3.62, 12.94, 25.29], [0.58, 14.37, 47.05], [-3.9, 8.47, 46.66], [-5.18, 10.29, 44.56], [1.86, 12.55, 44.54], [0.58, 14.36, 44.6], [-3.9, 8.48, 42.46], [0.58, 14.37, 41.93], [-3.9, 8.48, 39.52], [0.58, 14.37, 38.99], [1.86, 12.55, 36.89], [-5.18, 10.29, 36.89], [-3.9, 8.48, 36.89], [-0.7, 8.03, 34.8], [-3.9, 8.48, 34.27], [0.58, 14.37, 31.85], [-3.9, 8.48, 31.32], [-5.21, 10.29, 29.17], [1.86, 12.56, 29.3], [0.53, 14.33, 29.27], [-4.02, 8.28, 27.33], [0.0, 8.08, 26.17]], "largest_force_eV_per_A": 0.031}, "notes_on_the_results": {"warnings": ["The joined cell has rearranged, moving an atom of Ga in GaP by 1.9 Å and an atom of Ca in Ca₄As₂O by 1.9 Å, and another search could end elsewhere.", "The crystals have begun to react or mix, and the values include that. These atoms have lost at least half of their shortest bonds to their own crystal, and are bonded to the other: 1 Ca of Ca₄As₂O (from O to P)."]}, "run_times": ["structure search with the learned potential PET-MAD and D3 (246 atoms): 533 s on 16 vCPUs (AMD EPYC).", "r²SCAN+rVV10 potentials and edges of a bulk crystal in our DFT code, 2 runs (2 to 7 atoms): 3 to 5 s each on 16 vCPUs (AMD EPYC).", "HSE06 band edges of a bulk crystal in our DFT code, 2 runs (2 to 7 atoms): 8 to 9 s each on 16 vCPUs (AMD EPYC, Intel Xeon).", "r²SCAN+rVV10 relaxation of a slab in our DFT code, 3 runs (120 to 246 atoms): 63 to 645 s each on 16 vCPUs (AMD EPYC).", "r²SCAN+rVV10 single point of a slab in our DFT code, 3 runs (120 to 246 atoms): 82 to 310 s each on 16 vCPUs (AMD EPYC)."]}